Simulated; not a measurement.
{"film": "amorphous In–Ga–Zn oxide (In:Ga:Zn = 2:3:1)", "defect": "two H in an oxygen vacancy", "series": "Pairs of H in oxygen vacancies in amorphous In–Ga–Zn oxide (In:Ga:Zn = 2:3:1), from site to site", "method": "Plane-wave PAW DFT in our DFT code, at the one k-point (¼, ¼, ¼) and at the film's own fixed lattice. r²SCAN found the structures, with the middle of a smooth cutoff at 330 eV in the searches and then at 540 eV. HSE06, DD-PBE0 and HISS are single points at those structures, at 510 eV. DD-PBE0 has 1/ε∞ = 0.282 of exact exchange, by the film's calculated ε∞, and HISS is a double range-separated hybrid. An even number of electrons was relaxed without spin, and then tested for a lower magnetic state in r²SCAN, but in the hybrids only at saddles with a narrow gap. \"HSE06, relaxed\" is no single point, but has each structure converged again in HSE06. At each charge DFT relaxed starting structures about the site, and for a full shell that stayed there a learned potential proposed more. The lowest form at the site was taken, which needn't be the lowest in the cell. Where hops were searched, it then settled, step by step, into any lower minimum that it reaches with its electrons kept, either over less than 0.2 eV or, if that minimum is no hop away, by a way no higher than its lowest hop. Values are for the settled form unless they say otherwise. At charge 0 only forms with both H on metals were searched, and others may lie lower. At +2, which was searched less widely, the pair is H₂, or one H on metal with a hydroxyl near it. A hop moves an O or H by over 1.5 Å to another site, or changes what an H is bonded to. It keeps any trapped electrons at every minimum and saddle on its way, and in r²SCAN has a barrier back of at least 0.15 eV. Its barrier is r²SCAN's highest saddle over the start, with no zero-point energy or correction for images. Where it has several, those within 0.1 eV of that one were tested too, and some lower ones, as where its prefactor is large. Its rate adds the waiting time over any of them that lengthens the wait by a quarter or more in some method. An untested one may still be the slowest. A rate is along that one way, and counts no time in any minimum but the start. A hop's end may fall further. A single hop may be undone, so these aren't the activation energies of diffusion. Climbing-image nudged elastic bands (NEBs) ran towards the likeliest neighbouring minima. A saddle was sought at each hump, and any that converged was relaxed down both sides, until saddles, or NEBs with no hump, joined the two ends, or a few rounds had run. The lowest hops found are given, with each sort of end in turn. Rates are from harmonic transition-state theory with quantum modes and no thermal expansion, times Skodje and Truhlar's tunnelling factor for a parabolic barrier. A prefactor is one saddle's rate divided by exp(−barrier/kT), so it includes the zero-point energy, which the barrier leaves out. Every method's rate has r²SCAN's prefactor, in which any other mode within 15 cm⁻¹ of zero counts as 15. The modes are the whole cell's, at the lower cutoff. Structures and charges are r²SCAN's. In, Ga and Zn count as bonded to O within 2.65, 2.35 and 2.5 Å, and to H within 2.45, 2.2 and 2.25. A bond to O is broken or made if it passes that by 0.15 Å on both sides. Coordinates are in Å from the O, the vacant site, the H or the middle of two H.", "film's_making": "The film is modelled by 8 cubic, periodic and stoichiometric cells of 174 atoms, with no surface and no hydrogen of their own. A learned potential cooled each from a melt, at 10 K/ps from 1,900 to 700 K, at no pressure. r²SCAN relaxed the cells to zero pressure, though a cube keeps a shear stress of about 1 GPa, and aged them: it put a vacancy (neutral, and +2) or a proton at each O, or a hydride beside each metal atom, relaxed, undid that and relaxed again, and kept any form that was over 0.04 eV lower with no O–O or metal–metal bond. A wider search can still find lower ones. A sputtered or ALD film isn't made so, and its structure may differ.", "known_errors": "At 34 sites r²SCAN's search was repeated with twice the effort and another seed. Of their 50 lowest barriers, 37 stayed within 0.05 eV. The rest moved by a median of 24%, and three several-fold, mostly as the defect began in another form. At the full cutoff and with opposite finite differences, 12 hops' r²SCAN prefactors moved by 0.08 of a decade (root mean square; 20%), but the harmonic approximation itself wasn't tested. Converged again in cells eight times as large, in r²SCAN at the lower cutoff, 61 barriers moved by 0.10 eV (root mean square; 12% of their mean), and most where the defect rearranges the film widely. Nine more had saddles whose filled level lay over r²SCAN's conduction edge or within 0.3 eV of it, and at least four of those ionised. Even with their electrons kept at the defect, the nine fell by 25% on average (17% in HSE06 at those structures), and two by over 75%. At the same structures, 31 r²SCAN barriers differed in VASP by 0.05 eV (root mean square; 6%). Against the RPA at the same structures, 36 barriers of defects with H were on average 12% lower in r²SCAN, and 7 to 8% in HSE06 and DD-PBE0, while HISS's scattered by 12%. For 24 of bare vacancies, the root mean square difference was 5% in HSE06 and DD-PBE0, 10% in r²SCAN and 14% in HISS.", "lab_check": "We found no measured barrier or rate that is known to be this defect's, so these values are unchecked. Models of films' anneals and transistors' drift that were built on like calculations have missed their tests against measurements.", "cell": {"atoms": "In24 Ga36 Zn12 O102", "side_Å": 12.95, "film's_density_g/cm³": 5.81}, "site": "cell 3, site 127 (InGa2Zn), an O that was chosen at random, apart from its cell's others", "charges": [{"charge": "0", "start": {"vacant_O_site_in_the_perfect_film": {"its_metals_(and_how_many_O_each_has)": "Ga at 1.88 Å (4 O), Ga at 2.02 Å (5 O), Zn at 2.12 Å (4 O), In at 2.22 Å (6 O)", "Bader_charge_e": -1.31, "electron's_potential_energy_over_the_mean_at_O_eV": -0.38}, "hydrogen_is": "two H on metals", "hydrogen": [{"nearest_O_Å": 2.519, "its_metals": "Ga at 1.55 Å (3 O), In at 2.03 Å (5 O)", "other_H_Å": 2.026, "Bader_charge_e": -0.44}, {"nearest_O_Å": 2.493, "its_metals": "Ga at 1.58 Å (4 O)", "other_H_Å": 2.026, "Bader_charge_e": -0.42}]}, "search": "31 relaxations at neighbouring places, 23 NEBs and 34 saddles", "ionising": "It can give electrons to the conduction band, as it becomes one H on metal and a hydroxyl. In r²SCAN the lowest such way found has its top 1.44 eV over the start. That is only an upper bound, and has no rate, since the band lies well over its true edge at this k-point.", "hops": [{"hop": "from two H on metals to H₂", "saddles_on_the_way": 1, "H_moves_Å": [4.91, 2.78], "film's_change": {"furthest_move": "In by 0.76 Å", "move_over_0.5_Å": "1 In, 1 Zn, 1 O and 1 Ga", "bonds_broken": "2 In–O and 1 Ga–O", "bonds_made": "1 Zn–O"}, "saddle": {"its_unstable_mode_moves_most": "H", "hydrogen": [{"nearest_O_Å": 2.627, "its_metals": "Ga at 2.06 Å (3 O), In at 2.19 Å (5 O)", "other_H_Å": 0.916, "Bader_charge_e": -0.03}, {"nearest_O_Å": 2.4, "its_metals": "Ga at 1.74 Å (4 O)", "other_H_Å": 0.916, "Bader_charge_e": -0.26}], "atoms_within_3.5_Å_of_the_moving_H_xyz": "H 0.00 0.00 0.00; H 0.58 0.36 0.62; Ga -1.71 -0.36 -1.09; In 1.03 -1.33 -1.40; Ga -0.08 1.86 1.20; O -1.52 2.14 0.01; O 2.23 0.44 -1.61; O -0.66 0.84 2.61; O -2.82 -0.04 0.47; Zn -1.10 -1.01 2.53; O 1.50 2.63 0.41; O 0.06 -3.04 -0.54; O 2.40 -2.03 0.17; O 0.50 -2.12 2.34; Ga 1.77 2.26 -1.44; O 0.25 2.16 -2.42; O -0.28 -1.21 -3.13; O -2.19 0.96 -2.41", "imaginary_wavenumber_cm⁻¹": 483}, "end": {"hydrogen_is": "H₂", "hydrogen": [{"nearest_O_Å": 2.189, "other_H_Å": 0.748, "Bader_charge_e": -0.01}, {"nearest_O_Å": 2.202, "other_H_Å": 0.748, "Bader_charge_e": 0.0}], "trapped_electrons": {"of_the_highest_filled_level": "In with 4 O has 20% (and gains 0.64 e), Ga with 3 O has 19% (and gains 0.57 e)", "closest_of_those_metals": "In–Ga at 2.63 Å, against 3.30 in the perfect film"}}, "end_over_the_start_eV": {"r²SCAN": -0.02, "HSE06": -0.09, "DD-PBE0": -0.05, "HISS": 0.08, "HSE06, relaxed": -0.07}, "barrier_eV": {"r²SCAN": 1.04, "HSE06": 1.09, "DD-PBE0": 1.15, "HISS": 1.34, "HSE06, relaxed": 1.09}, "barrier's_range_across_methods": {"eV": 0.3, "percent_of_their_mean": 26}, "zero-point_change_eV": -0.06, "rates": {"100 °C": {"prefactor_THz": 34.0, "log10_of_the_rate_per_second": {"r²SCAN": -0.5, "HSE06": -1.2, "DD-PBE0": -2.0, "HISS": -4.6, "HSE06, relaxed": -1.2}, "range_in_decades": 4.1, "H's_rate_over_D's": 1.7}, "250 °C": {"prefactor_THz": 22.0, "log10_of_the_rate_per_second": {"r²SCAN": 3.3, "HSE06": 2.9, "DD-PBE0": 2.3, "HISS": 0.4, "HSE06, relaxed": 2.8}, "range_in_decades": 2.9, "H's_rate_over_D's": 1.5}, "400 °C": {"prefactor_THz": 18.0, "log10_of_the_rate_per_second": {"r²SCAN": 5.5, "HSE06": 5.1, "DD-PBE0": 4.7, "HISS": 3.2, "HSE06, relaxed": 5.1}, "range_in_decades": 2.2, "H's_rate_over_D's": 1.4}}}, {"hop": "H moves among the metals", "saddles_on_the_way": 1, "H_moves_Å": [0.45, 2.97], "film's_change": {"furthest_move": "O by 0.69 Å", "move_over_0.5_Å": "2 O", "bonds_broken": "1 In–O and 1 Ga–O", "bonds_made": "1 Zn–O"}, "saddle": {"its_unstable_mode_moves_most": "H", "hydrogen": [{"nearest_O_Å": 2.655, "its_metals": "Ga at 1.57 Å (3 O), In at 2.17 Å (5 O)", "other_H_Å": 2.27, "Bader_charge_e": -0.45}, {"nearest_O_Å": 2.283, "its_metals": "Ga at 1.69 Å (4 O), In at 2.35 Å (5 O)", "other_H_Å": 2.27, "Bader_charge_e": -0.47}], "atoms_within_3.5_Å_of_the_moving_H_xyz": "H 0.00 0.00 0.00; Ga 0.07 1.25 -1.13; H -2.08 -0.88 -0.26; O -0.41 2.15 0.66; O 0.57 -0.38 -2.23; In -0.47 -1.94 -1.25; Ga -1.89 1.33 1.39; O 0.77 -2.77 0.31; O -1.47 1.40 -2.14; Zn 2.11 -1.67 1.34; Ga 2.36 -0.67 -2.14; O 3.02 -1.15 -0.47; O 1.20 -1.04 2.99; O 1.18 2.69 -1.70; O -2.26 0.10 2.65", "imaginary_wavenumber_cm⁻¹": 99}, "end": {"hydrogen_is": "two H on metals", "hydrogen": [{"nearest_O_Å": 2.809, "its_metals": "Ga at 1.60 Å (3 O), In at 2.31 Å (5 O)", "other_H_Å": 3.853, "Bader_charge_e": -0.46}, {"nearest_O_Å": 2.372, "its_metals": "Ga at 1.59 Å (4 O), Ga at 2.19 Å (4 O)", "other_H_Å": 3.853, "Bader_charge_e": -0.43}]}, "end_over_the_start_eV": {"r²SCAN": 0.87, "HSE06": 0.83, "DD-PBE0": 0.82, "HISS": 0.82, "HSE06, relaxed": 0.87}, "barrier_eV": {"r²SCAN": 1.22, "HSE06": 1.25, "DD-PBE0": 1.28, "HISS": 1.45, "HSE06, relaxed": 1.26}, "barrier's_range_across_methods": {"eV": 0.22, "percent_of_their_mean": 17}, "zero-point_change_eV": -0.06, "rates": {"100 °C": {"prefactor_THz": 10.0, "log10_of_the_rate_per_second": {"r²SCAN": -3.5, "HSE06": -3.9, "DD-PBE0": -4.3, "HISS": -6.5, "HSE06, relaxed": -4.0}, "range_in_decades": 3.0, "H's_rate_over_D's": 1.5}, "250 °C": {"prefactor_THz": 6.8, "log10_of_the_rate_per_second": {"r²SCAN": 1.0, "HSE06": 0.8, "DD-PBE0": 0.5, "HISS": -1.1, "HSE06, relaxed": 0.7}, "range_in_decades": 2.1, "H's_rate_over_D's": 1.3}, "400 °C": {"prefactor_THz": 5.6, "log10_of_the_rate_per_second": {"r²SCAN": 3.6, "HSE06": 3.4, "DD-PBE0": 3.2, "HISS": 1.9, "HSE06, relaxed": 3.3}, "range_in_decades": 1.7, "H's_rate_over_D's": 1.2}}}, {"hop": "from two H on metals to one H on metal and a hydroxyl", "saddles_on_the_way": 1, "H_moves_Å": [2.68, 0.19], "film's_change": {"furthest_move": "In by 0.81 Å", "move_over_0.5_Å": "1 In, 1 Zn and 1 O", "bonds_broken": "1 In–O and 1 Zn–O", "bonds_made": "1 Zn–O"}, "saddle": {"its_unstable_mode_moves_most": "H", "hydrogen": [{"nearest_O_Å": 1.296, "next_O_Å": 2.58, "between_those_O_Å": 3.32, "nearest_O's_metals": "Ga at 1.90 Å (4 O), In at 2.09 Å (6 O), In at 2.33 Å (4 O)", "other_H_Å": 3.107, "Bader_charge_e": 0.04}, {"nearest_O_Å": 2.448, "its_metals": "Ga at 1.69 Å (4 O), In at 1.92 Å (4 O)", "other_H_Å": 3.107, "Bader_charge_e": -0.48}], "atoms_within_3.5_Å_of_the_moving_H_xyz": "H 0.00 0.00 0.00; O 0.86 -0.16 -0.95; Ga -1.29 0.62 0.96; In 1.62 -0.03 1.25; In 0.32 1.64 -1.87; O -1.61 1.98 -0.38; O 0.56 -1.81 1.83; O -2.45 -0.87 0.58; Ga 1.39 -1.80 -1.76; In -1.03 -2.64 0.84; H 1.15 1.24 2.61; O 0.13 -2.97 -1.07; O 0.90 3.10 -0.26; O 2.95 1.46 0.54"}, "end": {"hydrogen_is": "one H on metal and a hydroxyl", "hydrogen": [{"nearest_O_Å": 0.991, "next_O_Å": 1.79, "between_those_O_Å": 2.74, "nearest_O's_metals": "Ga at 1.94 Å (4 O), In at 2.15 Å (6 O), In at 2.61 Å (4 O)", "other_H_Å": 4.735, "Bader_charge_e": 0.6}, {"nearest_O_Å": 2.46, "its_metals": "Ga at 1.62 Å (4 O), In at 2.11 Å (4 O)", "other_H_Å": 4.735, "Bader_charge_e": -0.45}], "trapped_electrons": {"of_the_highest_filled_level": "Ga with 3 O has 22% (and gains 0.63 e), In with 4 O has 16% (and gains 0.59 e)", "closest_of_those_metals": "Ga–In at 2.60 Å, against 3.30 in the perfect film"}}, "end_over_the_start_eV": {"r²SCAN": 0.25, "HSE06": 0.08, "DD-PBE0": 0.1, "HISS": 0.19, "HSE06, relaxed": 0.12}, "barrier_eV": {"r²SCAN": 1.3, "HSE06": 1.28, "DD-PBE0": 1.34, "HISS": 1.53, "HSE06, relaxed": 1.32}, "barrier's_range_across_methods": {"eV": 0.25, "percent_of_their_mean": 18}, "notes": ["It has no rates, as the start or the saddle has another imaginary mode, or the saddle none."]}]}], "note_on_the_runs": "A run of rough relaxations has up to four, with the time of all and the steps of the longest.", "run_times": ["rough r²SCAN relaxations of a search, in our DFT code, 8 runs (175 atoms): 222 to 613 s each on 8 vCPUs (AMD EPYC).", "rough r²SCAN bands, with their saddles and descents, in our DFT code, 14 runs (175 atoms): 632 to 8,410 s each on 8 vCPUs (AMD EPYC, Intel Xeon).", "rough r²SCAN bands, with their saddles and descents, in our DFT code, 9 runs (175 atoms): 218 to 3,890 s each on 4 vCPUs (AMD EPYC, Intel Xeon).", "r²SCAN saddle search and single point, in our DFT code, 4 runs (175 atoms): 198 to 454 s each on 8 vCPUs (AMD EPYC, Intel Xeon).", "single points in HSE06, DD-PBE0, HISS, with the search for lower states, in our DFT code, 5 runs (175 atoms): 685 to 2,845 s each on 16 vCPUs (AMD EPYC).", "HSE06 saddle search and single point, in our DFT code, 2 runs (175 atoms): 1,091 to 1,866 s each on 16 vCPUs (AMD EPYC).", "r²SCAN relaxation and single point, in our DFT code, 3 runs (175 atoms): 236 to 322 s each on 8 vCPUs (Intel Xeon).", "single points in HSE06, DD-PBE0, HISS, with the search for lower states, in our DFT code (175 atoms): 51 s on one H100.", "HSE06 relaxation and single point, in our DFT code (175 atoms): 25 s on one H100.", "the whole cell's rough r²SCAN force constants, by finite differences, in our DFT code (175 atoms): 210 s on one H100.", "the whole cell's rough r²SCAN force constants, by finite differences, in our DFT code, 3 runs (175 atoms): 14,453 to 15,357 s each on 4 vCPUs (AMD EPYC).", "HSE06 relaxation and single point, in our DFT code, 2 runs (175 atoms): 482 to 2,179 s each on 16 vCPUs (AMD EPYC, Intel Xeon).", "HSE06 saddle search and single point, in our DFT code (175 atoms): 51 s on one H100."]}